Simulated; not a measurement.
{"material": "P6₃/mmc Zr(0001) on F-43m AlAs(110)", "family": "metals on semiconductors and insulators", "design": {"substrate": "AlAs", "film": "Zr", "fit": 1}, "method": "One abrupt interface between two stoichiometric slabs in vacuum, at 0 K, with the film strained to the substrate. Indices are on the axes of each space group's standard setting. Each crystal was relaxed beforehand in r²SCAN+rVV10 in VASP. The learned potential PET-MAD ranked its faces and endings, and with D3 chose the arrangement, and but for magnetic metals and some other magnets set the film's thinning and inner displacements and each slab's far face, which DFT holds as they are. r²SCAN+rVV10 in our DFT code (PAW, 480 eV, dipole correction) relaxed up to 6 Å on each side of the interface, and the same atoms of each slab alone, for up to three pairs of endings. The values are those of the pair with the highest work of separation less the cost of its two cuts, which is the potential's less what the bare slabs gain in DFT. Band edges are those of the unstrained bulk crystals in HSE06, plus any spin–orbit shift from r²SCAN in VASP, lined up by the atoms' potentials in each slab's middle, and followed to the interface along any field there.", "check_against_measurements": {"summary": "The barriers were compared with published measurements on 249 pairs, whatever face was measured and with a pair's two barriers related by its measured gap, and were 0.45 eV off for electrons and 0.53 for holes (root mean square), with the largest misses on wide gaps. Their differences between two substrates under one metal beat predicting none, though for electrons only narrowly without the gaps of over 5 eV, but those between two metals on one substrate didn't: they were 0.44 eV off against 0.38, though 70% of those measured at 0.2 eV or more had the right sign. The works were compared with those of 62 pairs, mostly from liquid drops on ceramics or glass and then raised by 28% (the median by which the solid metals' calculated surface energies exceed their liquids' measured surface tensions), and were 0.76 J/m² too high on average, most of all on nitrides, SiC and diamond, and their differences were worse than predicting none (1.04 against 0.54 J/m²). The dipole is unchecked. Where two metals' barriers were calculated to differ by 0.65 eV or more, the measured difference was typically a third of that, so a ranking of metals is the calculation's, and may not hold in real contacts. The 25 electron barriers that were calculated at 0.6 eV or less, with 1.5 eV or more for holes, were 0.5 eV too low on average. About a fifth of the library was added after this comparison: most of its magnets, ordered alloys and semimetals, every crystal of over 24 atoms, and those with Pr, Nd or a noble gas. Eleven electron barriers with those metals, seven of them Cr's, were then 0.77 eV off, or 0.43 without Cr on BN, which was 2.2 eV too low. Three more were stopped unfinished.", "properties": {"electron barrier": {"bar": "missed, with an error in a change of substrate of 0.63 eV, against a bar of 0.40 and 1.31 for predicting no change", "least_change_taken_as_resolved": "0.65 eV"}, "hole barrier": {"bar": "missed, with an error in a change of substrate of 0.80 eV, against a bar of 0.40 and 1.71 for predicting no change", "least_change_taken_as_resolved": "0.8 eV"}}, "failed": {"a barrier's change between two metals on one substrate": "an error of 0.44 eV, against a bar of 0.40 and 0.38 for predicting no change", "work of separation": "an error in a change of 1.04 J/m², against a bar of 0.45 and 0.54 for predicting no change"}}, "known_limit": "Against measurements of liquid metals on crystals with a gap, this method's works of separation did worse than predicting no change. They are those of ideal, clean faces, and can be many times the measured ones, above all on diamond, SiC and nitrides. Our DFT code often warns that a k-mesh, which is shifted off Γ, lacks the crystal's symmetry. For 107 bulk crystals with that warning, the HSE06 gaps were within 0.1 eV of VASP's. Its effect on the slabs is untested.", "warnings": ["Nothing tests how far the two crystals would react in time, or whether this interface could be grown. Other faces, endings or oxygen contents can give very different values."], "substrate": {"formula": "AlAs", "space_group": "F-43m", "lattice_lengths_A": [5.667, 5.667, 5.667], "face": "(110)", "cells_in_the_ending": 1, "outer_planes_before_relaxing": "AlAs, AlAs at 2.0 Å", "on_the_relaxed_bare_face": "each element's outermost atom lies at a depth of 0.0 Å for As and 0.7 Å for Al", "hse06_gap_eV": 1.98, "r2scan_rvv10_gap_without_spin_orbit_coupling_eV": 1.76, "spin_orbit_coupling_included": true, "bare_ionisation_energy_eV": 5.74, "bare_electron_affinity_eV": 3.76}, "film": {"formula": "Zr", "space_group": "P6_3/mmc", "lattice_lengths_A": [3.236, 3.236, 5.14], "face": "(0001)", "cells_in_the_ending": 1, "outer_planes_before_relaxing": "Zr, Zr at 2.6 Å", "note": "The lattice lengths are the unstrained crystal's, and the bare levels the strained film's.", "bare_work_function_eV": 4.39}, "fit": "10 cells of Zr(0001) on 4 of AlAs(110), with [1-100] along [001], in 90.8 Å² and 122 atoms; the film is strained by +1.1% and −0.9% in the plane and +0.0% along its normal", "values": {"electron_barrier_eV": 0.67, "hole_barrier_eV": 1.31, "work_of_separation_J_per_m2": 2.57, "shortest_distance_across_A": 2.63, "interface_dipole_eV": -0.04}, "standard_errors": {}, "definitions": {"electron_barrier_eV": "The substrate's conduction edge less the Fermi level.", "hole_barrier_eV": "The Fermi level less the substrate's valence edge.", "work_of_separation_J_per_m2": "The energy to part the interface into two relaxed slabs, with the film still strained.", "shortest_distance_across_A": "The shortest distance between an atom of the substrate and one of the film.", "interface_dipole_eV": "How far joining raises the film's levels against the substrate's, from where a common vacuum level puts them."}, "search": ["the learned potential PET-MAD, with D3's dispersion, relaxed 32 placings, and has a work of separation of 2.57 J/m² for this one", "AlAs ends, before relaxing and in one cell of its face, in AlAs, AlAs at 2.0 Å", "Zr ends, before relaxing and in one cell of its face, in Zr, Zr at 2.6 Å"], "other_endings": [], "bonding": "shortest distance across 2.63 Å (Zr–Al, the film's atom first); contacts within 1.17 times their covalent radii and 0.7 Å of both atoms' shortest: Zr–Al 11.0 per nm² at 2.63–3.21 Å, Zr–As 13.2 per nm² at 2.76–3.06 Å", "structure": {"cell_A": [[0.0, 5.667, 0.0], [-16.029, 0.0, 0.0], [0.0, 0.0, 43.2]], "symbols": "Al As Al As Al As Al As Al As Al As Al As Al As Al As Al As Al As Al As Al As Al As Al As Al As Al As Al As Al As Al As Al As Al As Al As Al As Al As Al As Al As Al As Al As Al As Al As Al As Al As Al As Al As Al As Zr Zr Zr Zr Zr Zr Zr Zr Zr Zr Zr Zr Zr Zr Zr Zr Zr Zr Zr Zr Zr Zr Zr Zr Zr Zr Zr Zr Zr Zr Zr Zr Zr Zr Zr Zr Zr Zr Zr Zr Zr Zr Zr Zr Zr Zr Zr Zr Zr Zr", "substrate_atoms": 72, "positions_from_the_learned_potential_A": [[-12.03, 5.24, 7.94], [-10.02, 4.08, 7.26], [-10.02, 2.85, 9.39], [-12.02, 1.43, 9.5], [-12.02, 5.65, 11.5], [-10.02, 4.22, 11.46], [-10.02, 2.83, 13.49], [-12.02, 1.42, 13.49], [-12.02, 0.0, 15.49], [-10.02, 4.25, 15.49], [-10.02, 2.83, 17.49], [-12.02, 1.42, 17.49], [-12.02, 5.66, 19.47], [-10.01, 4.26, 19.54], [-9.98, 2.92, 21.6], [-12.03, 1.57, 21.36], [-12.0, 0.52, 23.47], [-10.02, 4.26, 23.75], [-8.02, 5.24, 7.94], [-6.01, 4.08, 7.26], [-6.01, 2.85, 9.39], [-8.02, 1.43, 9.5], [-8.01, 5.65, 11.5], [-6.01, 4.22, 11.46], [-6.01, 2.83, 13.49], [-8.01, 1.42, 13.49], [-8.01, 0.0, 15.49], [-6.01, 4.25, 15.49], [-6.01, 2.83, 17.49], [-8.01, 1.42, 17.49], [-8.03, 0.01, 19.48], [-6.03, 4.25, 19.48], [-5.98, 2.75, 21.4], [-8.01, 1.4, 21.51], [-7.72, 0.08, 23.57], [-5.9, 3.9, 23.54], [-4.01, 5.24, 7.94], [-2.01, 4.08, 7.26], [-2.0, 2.85, 9.39], [-4.01, 1.43, 9.5], [-4.01, 5.65, 11.5], [-2.0, 4.22, 11.46], [-2.0, 2.83, 13.49], [-4.01, 1.42, 13.49], [-4.01, 0.0, 15.49], [-2.0, 4.25, 15.49], [-2.0, 2.83, 17.49], [-4.01, 1.42, 17.49], [-4.01, 5.6, 19.41], [-1.99, 4.25, 19.49], [-2.04, 2.75, 21.4], [-4.01, 1.3, 21.41], [-4.02, 5.66, 23.49], [-2.13, 3.9, 23.54], [-0.0, 5.24, 7.94], [-14.03, 4.08, 7.26], [-14.02, 2.85, 9.39], [-0.0, 1.43, 9.5], [-16.03, 5.65, 11.5], [-14.02, 4.22, 11.46], [-14.03, 2.83, 13.49], [0.0, 1.42, 13.49], [0.0, 0.0, 15.49], [-14.03, 4.25, 15.49], [-14.03, 2.83, 17.49], [-16.03, 1.42, 17.49], [-16.02, 0.01, 19.48], [-14.04, 4.26, 19.55], [-14.08, 2.92, 21.61], [-0.01, 1.39, 21.51], [-0.31, 0.07, 23.57], [-14.04, 4.25, 23.76], [-12.03, 5.27, 35.94], [-10.42, 0.58, 33.51], [-12.02, 5.27, 30.9], [-10.47, 0.58, 28.4], [-12.03, 5.02, 25.83], [-15.24, 5.27, 35.94], [-13.62, 0.58, 33.51], [-15.23, 5.27, 30.9], [-13.56, 0.58, 28.4], [-15.2, 5.31, 26.05], [-13.63, 2.44, 35.94], [-12.02, 3.42, 33.51], [-13.62, 2.44, 30.9], [-12.02, 3.38, 28.33], [-13.56, 2.28, 25.76], [-2.41, 5.27, 35.94], [-0.8, 0.58, 33.51], [-2.4, 5.27, 30.9], [-0.81, 0.65, 28.41], [-2.34, 5.46, 25.81], [-0.81, 2.44, 35.94], [-15.22, 3.42, 33.51], [-0.8, 2.44, 30.9], [-15.22, 3.34, 28.28], [-0.77, 2.42, 25.61], [-5.62, 5.27, 35.94], [-4.0, 0.58, 33.51], [-5.61, 5.27, 30.9], [-4.0, 0.69, 28.32], [-5.68, 5.45, 25.82], [-4.02, 2.44, 35.94], [-2.4, 3.42, 33.51], [-4.01, 2.44, 30.9], [-2.4, 3.45, 28.15], [-4.01, 2.51, 25.41], [-8.83, 5.27, 35.94], [-7.21, 0.58, 33.51], [-8.81, 5.27, 30.9], [-7.2, 0.64, 28.41], [-8.85, 5.3, 26.05], [-7.22, 2.44, 35.94], [-5.61, 3.42, 33.51], [-7.21, 2.44, 30.9], [-5.6, 3.44, 28.16], [-7.24, 2.41, 25.61], [-10.43, 2.44, 35.94], [-8.81, 3.42, 33.51], [-10.42, 2.44, 30.9], [-8.82, 3.34, 28.28], [-10.48, 2.29, 25.76]], "relaxed_positions_A": [[-12.03, 5.24, 7.94], [-10.02, 4.08, 7.26], [-10.02, 2.85, 9.39], [-12.02, 1.43, 9.5], [-12.02, 5.65, 11.5], [-10.02, 4.22, 11.46], [-10.02, 2.83, 13.49], [-12.02, 1.42, 13.49], [-12.02, 0.0, 15.49], [-10.02, 4.25, 15.49], [-10.02, 2.83, 17.49], [-12.02, 1.42, 17.49], [-12.02, 5.66, 19.49], [-10.01, 4.25, 19.54], [-9.96, 2.92, 21.63], [-12.02, 1.58, 21.37], [-12.02, 0.41, 23.43], [-9.98, 4.23, 23.76], [-8.02, 5.24, 7.94], [-6.01, 4.08, 7.26], [-6.01, 2.85, 9.39], [-8.02, 1.43, 9.5], [-8.01, 5.65, 11.5], [-6.01, 4.22, 11.46], [-6.01, 2.83, 13.49], [-8.01, 1.42, 13.49], [-8.01, 0.0, 15.49], [-6.01, 4.25, 15.49], [-6.01, 2.83, 17.49], [-8.01, 1.42, 17.49], [-8.02, -0.0, 19.49], [-6.03, 4.23, 19.49], [-5.98, 2.75, 21.44], [-8.01, 1.39, 21.5], [-7.75, 0.11, 23.58], [-5.91, 3.92, 23.57], [-4.01, 5.24, 7.94], [-2.01, 4.08, 7.26], [-2.0, 2.85, 9.39], [-4.01, 1.43, 9.5], [-4.01, 5.65, 11.5], [-2.0, 4.22, 11.46], [-2.0, 2.83, 13.49], [-4.01, 1.42, 13.49], [-4.01, 0.0, 15.49], [-2.0, 4.25, 15.49], [-2.0, 2.83, 17.49], [-4.01, 1.42, 17.49], [-4.01, 5.6, 19.43], [-1.99, 4.23, 19.49], [-2.04, 2.75, 21.44], [-4.01, 1.3, 21.42], [-4.01, 5.67, 23.49], [-2.11, 3.92, 23.57], [-0.0, 5.24, 7.94], [-14.03, 4.08, 7.26], [-14.02, 2.85, 9.39], [-0.0, 1.43, 9.5], [-16.03, 5.65, 11.5], [-14.02, 4.22, 11.46], [-14.03, 2.83, 13.49], [0.0, 1.42, 13.49], [0.0, 0.0, 15.49], [-14.03, 4.25, 15.49], [-14.03, 2.83, 17.49], [-16.03, 1.42, 17.49], [-16.02, -0.0, 19.49], [-14.03, 4.25, 19.54], [-14.08, 2.92, 21.63], [-0.0, 1.39, 21.5], [-0.26, 0.11, 23.58], [-14.06, 4.23, 23.76], [-12.03, 5.31, 35.94], [-10.42, 0.62, 33.52], [-12.02, 5.3, 30.91], [-10.5, 0.66, 28.44], [-12.02, 5.05, 25.85], [-15.24, 5.31, 35.94], [-13.62, 0.62, 33.52], [-15.23, 5.3, 30.91], [-13.55, 0.66, 28.44], [-15.13, 5.35, 26.05], [-13.64, 2.47, 35.94], [-12.02, 3.45, 33.52], [-13.63, 2.47, 30.91], [-12.02, 3.48, 28.35], [-13.56, 2.26, 25.79], [-2.42, 5.31, 35.94], [-0.8, 0.62, 33.52], [-2.4, 5.3, 30.91], [-0.81, 0.67, 28.4], [-2.34, 5.46, 25.84], [-0.81, 2.47, 35.94], [-15.23, 3.45, 33.52], [-0.8, 2.47, 30.91], [-15.23, 3.37, 28.28], [-0.75, 2.42, 25.66], [-5.62, 5.31, 35.94], [-4.01, 0.62, 33.52], [-5.61, 5.3, 30.91], [-4.01, 0.73, 28.31], [-5.67, 5.46, 25.84], [-4.02, 2.47, 35.94], [-2.4, 3.45, 33.52], [-4.01, 2.47, 30.91], [-2.41, 3.45, 28.16], [-4.01, 2.5, 25.5], [-8.83, 5.31, 35.94], [-7.21, 0.62, 33.52], [-8.82, 5.3, 30.91], [-7.21, 0.67, 28.4], [-8.92, 5.35, 26.05], [-7.23, 2.47, 35.94], [-5.61, 3.45, 33.52], [-7.21, 2.47, 30.91], [-5.6, 3.45, 28.16], [-7.26, 2.42, 25.66], [-10.43, 2.47, 35.94], [-8.81, 3.45, 33.52], [-10.42, 2.47, 30.91], [-8.81, 3.37, 28.28], [-10.49, 2.26, 25.79]], "largest_force_eV_per_A": 0.041}, "run_times": ["structure search with the learned potential PET-MAD and D3 (122 atoms): 204 s on 16 vCPUs (AMD EPYC).", "r²SCAN+rVV10 potentials and edges of a bulk crystal in our DFT code (2 atoms): 4 s on 16 vCPUs (AMD EPYC).", "HSE06 band edges of a bulk crystal in our DFT code (2 atoms): 6 s on 16 vCPUs (AMD EPYC).", "r²SCAN+rVV10 relaxation of a slab in our DFT code, 3 runs (50 to 122 atoms): 96 to 457 s each on 16 vCPUs (AMD EPYC).", "r²SCAN+rVV10 single point of a slab in our DFT code, 3 runs (50 to 122 atoms): 56 to 409 s each on 16 vCPUs (AMD EPYC)."]}